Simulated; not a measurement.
{"what": "the Ga 2p XPS line, atom by atom", "series": ["the Ga 2p line in this stack, by the atom's bonds and depth, with typical atoms of the commonest and the most unlike bondings", "the core lines of amorphous HfO₂ on amorphous InGa₃Zn₂O₈ and of stacks made from the same glass, by the channel's share of In among In and Ga"], "stack": "amorphous HfO₂ on amorphous In₃GaZn₂O₈", "model": "The clean cell has 260 atoms and is 11.0 × 11.0 Å in the plane. It repeats 14 Å of amorphous In₃GaZn₂O₈ and 12 Å of amorphous HfO₂, with no vacuum. The periodic stack has 14 Å of amorphous In₃GaZn₂O₈ and 12 Å of amorphous HfO₂, with two abrupt interfaces and no hydrogen. Both glasses were melted and quenched together, with walls to keep their cations from mixing, on the learned potential NEP89, and then annealed on the learned potential PET-MAD, while a restraint kept the layers from polarising along the normal. This one was chosen from 8 that r²SCAN relaxed, by their energies, gaps, built-in fields and odd coordinations. It was quenched as InGaZnO₄, and In then replaced half of the Ga, evenly in depth and on the sites with more neighbours. r²SCAN aged it by keeping whichever of 812 local disturbances lowered it, and relaxed its atoms and its period at a fixed area. The glass rearranged on that replacement, with atoms moving by up to 2.3 Å, so a site may have other neighbours than in the InGaZnO₄ stack. The disorder of so small a cell leaves a built-in field of about 0.4 V/nm in the amorphous In₃GaZn₂O₈, in r²SCAN. It is one model of many possible local structures.", "method": "XPS binding energies by ΔSCF in VASP 6.6.1, with plane waves to 420 eV and PAW potentials, in the screened hybrid HSE06, the meta-GGA r²SCAN and the GGA PBEsol, each self-consistent. A binding energy is the total energy with one core electron taken from one atom, less the ground state's, with the atoms held. The valence electrons relax about the hole. The hole is spherical and has no spin, and the other core electrons are frozen, so there are no multiplets, spin–orbit splittings, satellites or widths. The structures were relaxed beforehand in our DFT code's HSE06. The runs have the one k-point (¼, ¼, ¼). The electron leaves the cell, and the hole's periodic images are removed by this study's own solution of Komsa and Pasquarello's model, with the layers' calculated optical permittivities. That leaves a lone hole at its nearest interface, with the thick layer on each side going on for ever, and with any layer of under 8.5 Å between them as it is. No layer has free carriers. The PAW files are Ga_d, Hf_sv_GW, In_d, O and Zn. VASP's warning from BRMIX comes once, as a charged cell's run starts from neutral atoms' densities, and is harmless there. Where mixing didn't settle, a run went on by direct minimisation, and any error from FEXCP is that first try's.", "known_errors": "Against measurements, this study's HSE06 values (r²SCAN's at metals) were off on average by 0.32 eV (28.4%) in 55 shifts of atoms at interfaces or defects (with the right sign in 50 of the 51 of 0.3 eV or more), 0.33 eV (12.1%) in 16 shifts between layers (with the right sign in 16 of the 16 of 0.3 eV or more) and 0.42 eV (42% of a typical shift of 1 eV) in 38 lines counted from another element's or from a metal's Fermi level. Our marks are 25% with nine right signs in ten for each of the first two groups, and 0.5 eV for the third. By those, the first misses. Without GeO₂'s values, whose miss led us to change Ge's PAW file, the first group was 0.29 eV (26.6%) off, and the first misses. 49 more measured values have no calculated one. A measured peak's assignment to a bonding is itself often inferred, and some were measured on another shell, as Ga's and Ge's 3d. Of the shifts in the first two groups, Ga's 6 were 0.39 eV (55%) off, too small. As a test of the frozen core, HSE06's shifts between gas molecules were set against all-electron ΔSCF in PySCF: Ga 2p was, on average over 2 shifts, 0.08 eV (5%) too large. In r²SCAN, a cell of twice the area moved six shifts in three clean stacks by up to 0.04 eV (4% of a shift of 1 eV), and a 4 × 4 mesh of k-points by up to 0.01. A shift between two layers includes this model's interface dipole. Its error can only be judged from the band offsets, which have the functional's own error too.", "conventions": "A shift is positive where the binding energy is higher, and counts from a layer's mean line in the clean stack: Ga 2p from that of the amorphous In₃GaZn₂O₈. A mean line is that of the layer's regular inner atoms, with their mean initial state and the mean screening of up to three of them. A shift's initial-state part is that of the core's Kohn–Sham level in the ground state, and its final-state part is the rest, which comes from how the hole is screened. Where both layers have an element, each atom's shift counts from the layer in which it lies. No shift between the two layers is given, since this model's interface dipole is probably far from a real stack's. Each binding energy is calculated as a difference from the same line in a gas. A shift uses no measured value. The valence edge of amorphous In₃GaZn₂O₈ is its bulk's, at the layer's middle in the clean stack, in each functional's own bands, and a crystal's includes spin–orbit coupling. Its distance from this cell's last filled level is our DFT code's, with r²SCAN's for PBEsol. A measurement from the Fermi level is higher by that level's height over the edge. An IAO charge is an atom's charge in our DFT code's intrinsic atomic orbitals, in HSE06, without the hole. Atoms keep their numbers in the clean stack. A depth counts from the plane that divides two layers, which an interface's own atoms can lie on either side of. Interface 1 is amorphous In₃GaZn₂O₈ under amorphous HfO₂. Interface 2 is amorphous In₃GaZn₂O₈ over amorphous HfO₂.", "mean_lines": [{"line": "Ga 2p", "layer": "amorphous In₃GaZn₂O₈", "inner_atoms": 6, "of_which_a_hole_counts_in_the_mean": 3, "shift_eV": "the zero", "Ga 2p binding energy from the valence edge of amorphous In₃GaZn₂O₈, less that of gaseous GaCl₃ from the vacuum, eV": {"HSE06": -11.26, "r²SCAN": -10.46, "PBEsol": -10.18}, "standard_deviation_of_their_initial_state_shifts_in_PBEsol_eV": 0.1, "slope_of_the_layer's_initial_state_shifts_along_z_in_PBEsol_eV_per_nm": -0.44, "part of the line that is screening by the other layers, in the continuum model, eV": 0.0}], "atoms_with_a_hole": [{"atom": "Ga20", "place": "4.0 Å into the amorphous In₃GaZn₂O₈ from interface 1", "bonds_angstrom": {"O83": 1.953, "O197": 1.993, "O218": 2.03, "O112": 2.031, "O82": 2.05, "O227": 2.054}, "iao_charge": 1.03, "Ga 2p shift, eV": {"HSE06": 0.07, "r²SCAN": 0.05, "PBEsol": 0.04}, "parts_of_PBEsol's_shift_eV": {"initial_state": 0.0, "final_state": 0.04}}, {"atom": "Ga12", "place": "3.5 Å into the amorphous In₃GaZn₂O₈ from interface 1", "bonds_angstrom": {"O212": 1.88, "O95": 1.939, "O227": 1.949, "O196": 1.953, "O112": 1.958}, "iao_charge": 1.05, "Ga 2p shift, eV": {"HSE06": 0.2, "r²SCAN": 0.19, "PBEsol": 0.18}, "parts_of_PBEsol's_shift_eV": {"initial_state": 0.15, "final_state": 0.03}}, {"atom": "Ga11", "place": "1.0 Å into the amorphous In₃GaZn₂O₈ from interface 1", "bonds_angstrom": {"O78": 1.811, "O257": 1.814, "O191": 1.856, "O130": 1.866}, "iao_charge": 1.03, "Ga 2p shift, eV": {"HSE06": -0.04, "r²SCAN": -0.01, "PBEsol": 0.0}, "parts_of_PBEsol's_shift_eV": {"initial_state": 0.02, "final_state": -0.02}}, {"atom": "Ga16", "place": "6.5 Å into the amorphous In₃GaZn₂O₈ from interface 2", "bonds_angstrom": {"O123": 1.838, "O260": 1.846, "O122": 1.872, "O118": 1.884}, "iao_charge": 1.07, "Ga 2p shift, eV": {"HSE06": 0.02, "r²SCAN": 0.02, "PBEsol": 0.02}, "parts_of_PBEsol's_shift_eV": {"initial_state": 0.03, "final_state": -0.01}}, {"atom": "Ga17", "place": "6.9 Å into the amorphous In₃GaZn₂O₈ from interface 2", "bonds_angstrom": {"O236": 1.821, "O65": 1.824, "O245": 1.853, "O122": 1.859}, "iao_charge": 1.02, "Ga 2p shift, eV": {"HSE06": -0.16, "r²SCAN": -0.14, "PBEsol": -0.15}, "parts_of_PBEsol's_shift_eV": {"initial_state": -0.12, "final_state": -0.03}}], "agreement_of_the_functionals_on_those_shifts": {"margin": 0.1, "all methods": {"on_each_atom's_sign": {"agree": 2, "disagree": 0, "too_close_to_tell": 3}, "on_each_pair's_order": {"agree": 7, "disagree": 0, "too_close_to_tell": 3}}, "r²SCAN against HSE06": {"on_each_atom's_sign": {"agree": 2, "disagree": 0, "too_close_to_tell": 3}, "on_each_pair's_order": {"agree": 7, "disagree": 0, "too_close_to_tell": 3}, "mean_difference": 0.004, "mean_absolute_difference_as_percent_of_the_mean_size": null, "mean_absolute_difference_in_changes_between_atoms_as_percent_of_their_mean_size": 15.7}, "PBEsol against HSE06": {"on_each_atom's_sign": {"agree": 2, "disagree": 0, "too_close_to_tell": 3}, "on_each_pair's_order": {"agree": 7, "disagree": 0, "too_close_to_tell": 3}, "mean_difference": 0.0, "mean_absolute_difference_as_percent_of_the_mean_size": null, "mean_absolute_difference_in_changes_between_atoms_as_percent_of_their_mean_size": 20.5}}, "PBEsol's initial-state shifts of all the Ga atoms, with no hole": [{"layer": "amorphous In₃GaZn₂O₈", "bonded_to": "four O", "atoms": 4, "mean_eV": 0.0, "range_eV": [-0.12, 0.05]}, {"layer": "amorphous In₃GaZn₂O₈", "bonded_to": "five O", "atoms": 5, "mean_eV": 0.01, "range_eV": [-0.12, 0.15]}, {"layer": "amorphous In₃GaZn₂O₈", "bonded_to": "six O", "atoms": 1, "mean_eV": 0.0}], "median minutes for one hole on 32 CPUs, with each functional starting from the last one's orbitals": {"PBEsol": 8.9, "r²SCAN": 8.7, "HSE06": 91.0}, "run_times": ["single points of the ground state in VASP, in PBEsol, then r²SCAN, then HSE06 (260 atoms): 9,295 s on 32 vCPUs (AMD EPYC).", "single points with a core hole in VASP, in PBEsol, then r²SCAN, then HSE06, 5 runs (260 atoms): 4,040 to 8,088 s each on 32 vCPUs (AMD EPYC, Intel Xeon)."]}